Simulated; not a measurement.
{"formula": "Ba7Ga(BO3)6", "space_group": "R-3", "property": "band gap", "method": {"name": "HSE06, without phonons or spin–orbit coupling", "program": "dft", "known_error": "In our tests HSE06 and r²SCAN disagreed on which magnets are half-metals, as on Co₂MnSi and Co₂FeSi, and we have no test of one spin's gap against measurement."}, "notes": ["HSE06 exaggerates a metal's splitting of the spins, and can make a half-metal of one that really has no such gap, or no moments.", "The calculation keeps the crystal's symmetry, so it could miss a gap that needs orbitals or charges to order, or atoms to pair.", "The remaining notes are on the crystal's structure and ground state.", "Without a U, r²SCAN can turn an insulating oxide or halide with moments into a metal.", "r²SCAN can give a metal moments that are too large, or that the real one lacks, and can choose the wrong order."], "caution": "The crystal's structure or ground state is in some doubt; see the notes after the results.", "values": {"band_gap_eV": 0.0, "gap_of_one_spin_eV": 6.22}, "structure": {"cell": {"a": 13.039, "c": 9.58}, "sites": [["Ba", "3a", 0, 0, 0], ["Ba", "18f", 0.042, 0.4711, 0.2999], ["Ga", "3b", 0, 0, 0.5], ["B", "18f", 0.0582, 0.19, 0.2551], ["O", "18f", 0.0069, 0.2529, 0.2062], ["O", "18f", 0.0359, 0.1463, 0.3913], ["O", "18f", 0.0388, 0.8647, 0.1728]], "relaxed_in": "r²SCAN", "starting_structure": "a guess, made by putting other elements into another crystal's structure, and relaxing or resizing it with learned potentials"}, "ground_state": {"method": "r²SCAN", "program": "dft", "energy_above_hull_meV_per_atom": 10, "band_gap_eV": 0.0, "magnetic_order": "ferromagnetic", "kind_of_order_is_decided_in_this_method": false}, "notes_on_the_results": {"notes": ["It is a half-metal in HSE06: the majority spin has a gap of 6.22 eV, with the Fermi level about 0.5 eV above the gap's lower edge.", "In r²SCAN it is a half-metal too.", "The remaining notes are on the crystal's structure and ground state.", "The magnetic order is undecided, since no order with opposed spins was tried.", "The ground state's Fermi level lies less than 0.1 eV below a gap of about 4.8 eV, with 1 hole between them for every 32 atoms. A functional without exact exchange, or a high symmetry, can spread out a carrier that the real crystal traps."]}, "run_times": {"this_property": ["HSE06 single point with band energies (32 atoms, 28 k-points, bands at 7 k-points, spin-polarised): 15 min on 16 vCPUs (AMD EPYC)."]}}